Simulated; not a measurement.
{"material": "P6₃/m Sr₃GaN₃(0001) on Pmn2₁ Ag₃AsS₄(010)", "family": "junctions of semiconductors and insulators", "design": {"substrate": "Ag3AsS4", "film": "Sr3GaN3", "fit": 1}, "method": "One abrupt interface between two stoichiometric slabs in vacuum, at 0 K, with the film strained to the substrate. Each crystal was relaxed beforehand in r²SCAN+rVV10 in VASP. The learned potential PET-MAD ranked its faces and endings, and with D3 chose the arrangement, and but for a ferromagnet set the film's thinning and inner displacements and each slab's far face, which DFT holds as they are. r²SCAN+rVV10 in our DFT code (PAW, 480 eV, dipole correction) relaxed up to 6 Å on each side of the interface, and the same atoms of each slab alone, for up to three pairs of endings. The values are those of the pair with the highest work of separation less what its two cuts cost in the potential. Band edges are those of the unstrained bulk crystals in HSE06, plus any spin–orbit shift from r²SCAN in VASP, lined up by the atoms' potentials in each slab's middle, and followed to the interface along any field there.", "check_against_measurements": {"summary": "The valence offsets were compared with published measurements on 103 pairs, whatever face was measured, and the conduction offsets on 40, many of them derived from measured gaps. They were 0.91 and 0.93 eV off (root mean square). Half of the valence offsets were within 0.38 eV, but 19 missed by over 1 eV, and the worst by 3.9 eV. Sorted afterwards, those with a face that is said to be made neutral by a partly filled plane, or with a warning of a field, did no better than predicting no change, and those with a gap of over 6 eV were about 1.2 eV off. The work and the dipole are unchecked. About a fifth of the library was added after this comparison: most of its magnets, ordered alloys and semimetals, every crystal of over 24 atoms, and those with Pr, Nd or a noble gas.", "properties": {"valence offset": {"bar": "missed, with a mean error in a change of 0.92 eV, against a bar of 0.35 and 1.76 for predicting no change", "least_change_taken_as_resolved": "0.95 eV"}, "conduction offset": {"bar": "missed, with a mean error in a change of 0.70 eV, against a bar of 0.35 and 1.42 for predicting no change", "least_change_taken_as_resolved": "0.95 eV"}}}, "warnings": ["Nothing tests whether the two crystals would react, or whether this interface could be grown. Other faces, endings or oxygen contents can give very different values."], "caution": "Some of these results are doubtful; see the notes after them.", "substrate": {"formula": "Ag3AsS4", "space_group": "Pmn2_1", "lattice_lengths_A": [7.725, 6.966, 6.558], "face": "(010)", "cells_in_the_ending": 1, "outer_planes_before_relaxing": "S₂, Ag₂ at 0.3 Å, AgAsS at 1.2 Å, S at 1.7 Å", "hse06_gap_eV": 1.59, "spin_orbit_coupling_included": true, "bare_ionisation_energy_eV": 6.25, "bare_electron_affinity_eV": 4.66}, "film": {"formula": "Sr3GaN3", "space_group": "P6_3/m", "lattice_lengths_A": [7.549, 7.549, 5.401], "face": "(0001)", "cells_in_the_ending": 1, "outer_planes_before_relaxing": "Sr₃GaN₃, Sr₃GaN₃ at 2.7 Å", "hse06_gap_eV": 1.42, "spin_orbit_coupling_included": true, "bare_ionisation_energy_eV": 4.14, "bare_electron_affinity_eV": 2.72}, "fit": "2 cells of Sr₃GaN₃(0001) on 2 of Ag₃AsS₄(010), with [11-20] along [100], in 101.3 Å² and 254 atoms; the film is strained by +2.3% and +0.3% in the plane and −0.7% along its normal", "values": {"valence_offset_eV": -0.37, "conduction_offset_eV": -0.54, "work_of_separation_J_per_m2": 1.19, "shortest_distance_across_A": 1.76, "interface_dipole_eV": -2.47, "alignment": "staggered (type II), with the lower conduction edge in Sr₃GaN₃ and the higher valence edge in Ag₃AsS₄"}, "standard_errors": {}, "definitions": {"valence_offset_eV": "The film's valence edge less the substrate's.", "conduction_offset_eV": "The film's conduction edge less the substrate's.", "work_of_separation_J_per_m2": "The energy to part the interface into two relaxed slabs, with the film still strained.", "shortest_distance_across_A": "The shortest distance between an atom of the substrate and one of the film.", "interface_dipole_eV": "How far joining raises the film's levels against the substrate's, from where a common vacuum level puts them."}, "search": ["the learned potential PET-MAD, with D3's dispersion, relaxed 32 placings, and has a work of separation of 1.17 J/m² for this one", "Ag₃AsS₄ ends, before relaxing and in one cell of its face, in S₂, Ag₂ at 0.3 Å, AgAsS at 1.2 Å, S at 1.7 Å", "Sr₃GaN₃ ends, before relaxing and in one cell of its face, in Sr₃GaN₃, Sr₃GaN₃ at 2.7 Å"], "other_endings": [], "bonding": "shortest distance across 1.76 Å (N–S, the film's atom first); contacts within 1.17 times their covalent radii and 0.7 Å of both atoms' shortest: N–S 2.0 per nm² at 1.76–1.80 Å, N–Ag 3.0 per nm² at 2.25–2.34 Å, Sr–S 5.9 per nm² at 2.83–3.23 Å, Ga–Ag 2.0 per nm² at 2.87–2.99 Å, Sr–Ag 3.0 per nm² at 3.27–3.66 Å", "structure": {"cell_A": [[0.0, 7.725, 0.0], [-13.116, 0.0, 0.0], [0.0, 0.0, 64.0]], "symbols": "S S Ag Ag As S Ag S S Ag S As Ag Ag S S S S Ag Ag As S Ag S S Ag S As Ag Ag S S S S Ag Ag As S Ag S S Ag S As Ag Ag S S S S Ag Ag As S Ag S S Ag S As Ag Ag S S S S Ag Ag As S Ag S S Ag S As Ag Ag S S S S Ag Ag As S Ag S S Ag S As Ag Ag S S S S Ag Ag As S Ag S S Ag S As Ag Ag S S S S Ag Ag As S Ag S S Ag S As Ag Ag S S Sr Sr Sr Ga N N N Sr Sr Sr Ga N N N Sr Sr Sr Ga N N N Sr Sr Sr Ga N N N Sr Sr Sr Ga N N N Sr Sr Sr Ga N N N Sr Sr Sr Ga N N N Sr Sr Sr Ga N N N Sr Sr Sr Ga N N N Sr Sr Sr Ga N N N Sr Sr Sr Ga N N N Sr Sr Sr Ga N N N Sr Sr Sr Ga N N N Sr Sr Sr Ga N N N Sr Sr Sr Ga N N N Sr Sr Sr Ga N N N Sr Sr Sr Ga N N N Sr Sr Sr Ga N N N", "substrate_atoms": 128, "positions_from_the_learned_potential_A": [[-0.45, 2.11, 7.19], [-0.45, 5.63, 7.2], [-2.66, 1.76, 8.16], [-2.66, 5.95, 8.16], [-6.34, 3.87, 8.32], [-4.15, 3.86, 8.26], [-0.17, 0.01, 8.61], [-4.08, 0.0, 9.13], [-0.66, 3.86, 10.36], [-3.27, 3.86, 10.67], [-0.9, 7.72, 11.06], [-3.09, 7.72, 11.1], [-6.22, 2.12, 11.86], [-6.22, 5.61, 11.86], [-3.77, 1.78, 12.17], [-3.77, 5.94, 12.17], [-0.49, 2.08, 14.29], [-0.49, 5.64, 14.29], [-2.94, 1.75, 14.6], [-2.94, 5.98, 14.6], [-6.37, 3.86, 15.4], [-4.19, 3.86, 15.4], [-0.02, 0.0, 15.66], [-4.0, 0.0, 16.04], [-0.73, 3.86, 17.39], [-3.3, 3.86, 17.77], [-0.91, 0.0, 18.02], [-3.09, 0.0, 18.03], [-6.22, 2.12, 18.83], [-6.22, 5.61, 18.83], [-3.77, 1.78, 19.13], [-3.77, 5.94, 19.13], [-0.49, 2.08, 21.26], [-0.49, 5.64, 21.26], [-2.94, 1.75, 21.57], [-2.94, 5.98, 21.57], [-6.37, 3.86, 22.36], [-4.19, 3.86, 22.37], [-0.02, 0.0, 22.62], [-4.0, 0.0, 23.0], [-0.73, 3.86, 24.35], [-3.3, 3.86, 24.74], [-0.91, 0.0, 24.99], [-3.09, 0.0, 25.0], [-6.22, 2.12, 25.79], [-6.22, 5.61, 25.79], [-3.77, 1.78, 26.1], [-3.77, 5.94, 26.1], [-0.49, 2.08, 28.23], [-0.49, 5.64, 28.23], [-2.95, 1.69, 28.52], [-2.95, 5.41, 28.46], [-6.43, 3.85, 29.36], [-4.25, 3.65, 29.67], [-12.78, 0.01, 29.56], [-3.93, 7.41, 29.63], [-0.94, 3.55, 31.34], [-3.61, 4.15, 32.05], [-1.02, 7.38, 31.71], [-3.17, 0.37, 31.57], [-7.35, 2.05, 33.05], [-6.31, 4.87, 33.12], [-3.9, 2.12, 33.73], [-4.0, 6.46, 33.05], [-7.01, 2.11, 7.19], [-7.01, 5.63, 7.2], [-9.21, 1.76, 8.16], [-9.22, 5.95, 8.16], [-12.9, 3.87, 8.32], [-10.71, 3.86, 8.26], [-6.73, 0.01, 8.61], [-10.64, 0.0, 9.13], [-7.22, 3.86, 10.36], [-9.83, 3.86, 10.67], [-7.46, 7.72, 11.06], [-9.65, 7.72, 11.1], [-12.78, 2.12, 11.86], [-12.78, 5.61, 11.86], [-10.33, 1.78, 12.17], [-10.33, 5.94, 12.17], [-7.05, 2.08, 14.29], [-7.05, 5.64, 14.29], [-9.5, 1.75, 14.6], [-9.5, 5.98, 14.6], [-12.93, 3.86, 15.4], [-10.74, 3.86, 15.4], [-6.58, 0.0, 15.66], [-10.56, 0.0, 16.04], [-7.28, 3.86, 17.39], [-9.86, 3.86, 17.77], [-7.47, 0.0, 18.02], [-9.65, 0.0, 18.03], [-12.78, 2.12, 18.83], [-12.78, 5.61, 18.83], [-10.33, 1.78, 19.13], [-10.33, 5.94, 19.13], [-7.05, 2.08, 21.26], [-7.05, 5.64, 21.26], [-9.5, 1.75, 21.57], [-9.5, 5.98, 21.57], [-12.93, 3.86, 22.36], [-10.74, 3.86, 22.37], [-6.58, 0.0, 22.62], [-10.56, 0.0, 23.0], [-7.28, 3.86, 24.35], [-9.86, 3.86, 24.74], [-7.47, 0.0, 24.99], [-9.65, 0.0, 25.0], [-12.78, 2.12, 25.79], [-12.78, 5.61, 25.79], [-10.33, 1.78, 26.1], [-10.33, 5.94, 26.1], [-7.05, 2.08, 28.23], [-7.05, 5.64, 28.23], [-9.5, 2.4, 28.41], [-9.49, 6.0, 28.49], [-13.03, 3.87, 29.37], [-10.84, 4.11, 29.57], [-6.43, 0.06, 29.69], [-10.28, 0.34, 29.64], [-7.57, 3.88, 31.26], [-10.25, 4.28, 31.96], [-7.51, 7.51, 31.94], [-9.75, 7.63, 31.73], [-12.72, 1.56, 32.26], [-0.93, 5.25, 33.13], [-10.4, 2.0, 32.97], [-10.56, 5.92, 33.8], [-3.48, 4.34, 56.64], [-2.05, 0.31, 56.66], [-5.91, 7.49, 56.65], [-6.0, 2.75, 56.81], [-4.29, 1.87, 56.62], [-6.1, 4.68, 56.64], [-7.6, 1.69, 56.64], [-6.29, 4.96, 54.02], [-7.7, 1.42, 54.03], [-3.98, 1.91, 54.03], [-3.81, 6.63, 54.06], [-5.55, 7.41, 54.05], [-3.61, 4.72, 54.05], [-2.27, 0.03, 54.05], [-3.49, 4.4, 51.36], [-2.11, 0.26, 51.35], [-5.84, 7.47, 51.35], [-6.0, 2.76, 51.35], [-4.27, 1.96, 51.35], [-6.16, 4.66, 51.36], [-7.54, 1.63, 51.35], [-6.32, 4.98, 48.67], [-7.69, 1.39, 48.67], [-3.97, 1.91, 48.67], [-3.8, 6.62, 48.67], [-5.53, 7.42, 48.67], [-3.64, 4.72, 48.67], [-2.26, 0.03, 48.67], [-3.49, 4.4, 45.99], [-2.11, 0.26, 45.99], [-5.84, 7.47, 45.99], [-6.0, 2.76, 45.99], [-4.27, 1.96, 45.99], [-6.16, 4.66, 45.99], [-7.54, 1.63, 45.99], [-6.32, 4.98, 43.31], [-7.69, 1.39, 43.31], [-3.97, 1.91, 43.31], [-3.8, 6.62, 43.31], [-5.53, 7.42, 43.31], [-3.64, 4.72, 43.31], [-2.26, 0.03, 43.31], [-3.49, 4.4, 40.63], [-2.11, 0.26, 40.63], [-5.84, 7.47, 40.62], [-6.0, 2.76, 40.63], [-4.27, 1.96, 40.63], [-6.16, 4.66, 40.63], [-7.54, 1.63, 40.63], [-6.33, 5.05, 37.96], [-7.67, 1.42, 37.97], [-3.95, 1.95, 37.96], [-3.82, 6.67, 37.89], [-5.55, 7.49, 37.87], [-3.65, 4.76, 37.93], [-2.27, 0.03, 37.88], [-3.45, 4.57, 35.31], [-2.04, 0.27, 35.12], [-5.9, 7.53, 35.1], [-6.07, 2.94, 35.32], [-4.29, 2.14, 35.46], [-6.22, 4.84, 35.36], [-7.55, 1.76, 35.36], [-10.04, 0.47, 56.64], [-8.6, 4.18, 56.66], [-12.47, 3.63, 56.65], [-12.55, 6.61, 56.81], [-10.85, 5.73, 56.62], [-12.66, 0.82, 56.64], [-1.05, 5.56, 56.64], [-12.85, 1.1, 54.02], [-1.14, 5.28, 54.03], [-10.54, 5.77, 54.03], [-10.37, 2.76, 54.06], [-12.11, 3.55, 54.05], [-10.17, 0.86, 54.05], [-8.83, 3.9, 54.05], [-10.04, 0.53, 51.36], [-8.66, 4.12, 51.35], [-12.4, 3.61, 51.35], [-12.56, 6.62, 51.35], [-10.83, 5.82, 51.35], [-12.72, 0.8, 51.36], [-0.98, 5.49, 51.35], [-12.87, 1.12, 48.67], [-1.14, 5.26, 48.67], [-10.52, 5.77, 48.67], [-10.36, 2.76, 48.67], [-12.08, 3.56, 48.67], [-10.19, 0.86, 48.67], [-8.81, 3.89, 48.67], [-10.04, 0.53, 45.99], [-8.66, 4.12, 45.99], [-12.4, 3.61, 45.99], [-12.56, 6.62, 45.99], [-10.83, 5.82, 45.99], [-12.72, 0.8, 45.99], [-0.98, 5.49, 45.99], [-12.87, 1.12, 43.31], [-1.14, 5.26, 43.31], [-10.52, 5.77, 43.31], [-10.36, 2.76, 43.31], [-12.08, 3.56, 43.31], [-10.19, 0.86, 43.31], [-8.81, 3.89, 43.31], [-10.04, 0.53, 40.63], [-8.66, 4.12, 40.63], [-12.4, 3.61, 40.62], [-12.56, 6.62, 40.63], [-10.83, 5.82, 40.63], [-12.72, 0.8, 40.63], [-0.98, 5.49, 40.63], [-12.89, 1.09, 38.0], [-1.16, 5.25, 37.95], [-10.55, 5.74, 38.01], [-10.37, 2.74, 37.93], [-12.11, 3.54, 37.91], [-10.14, 0.84, 37.96], [-8.83, 3.89, 37.93], [-10.0, 0.49, 35.38], [-8.74, 4.12, 35.27], [-12.44, 3.38, 35.23], [-12.63, 6.55, 35.34], [-10.9, 5.55, 35.5], [-12.68, 0.67, 35.51], [-1.01, 5.38, 35.34]], "relaxed_positions_A": [[-0.45, 2.11, 7.19], [-0.45, 5.63, 7.2], [-2.66, 1.76, 8.16], [-2.66, 5.95, 8.16], [-6.34, 3.87, 8.32], [-4.15, 3.86, 8.26], [-0.17, 0.01, 8.61], [-4.08, 0.0, 9.13], [-0.66, 3.86, 10.36], [-3.27, 3.86, 10.67], [-0.9, 7.72, 11.06], [-3.09, 7.72, 11.1], [-6.22, 2.12, 11.86], [-6.22, 5.61, 11.86], [-3.77, 1.78, 12.17], [-3.77, 5.94, 12.17], [-0.49, 2.08, 14.29], [-0.49, 5.64, 14.29], [-2.94, 1.75, 14.6], [-2.94, 5.98, 14.6], [-6.37, 3.86, 15.4], [-4.19, 3.86, 15.4], [-0.02, 0.0, 15.66], [-4.0, 0.0, 16.04], [-0.73, 3.86, 17.39], [-3.3, 3.86, 17.77], [-0.91, 0.0, 18.02], [-3.09, 0.0, 18.03], [-6.22, 2.12, 18.83], [-6.22, 5.61, 18.83], [-3.77, 1.78, 19.13], [-3.77, 5.94, 19.13], [-0.49, 2.08, 21.26], [-0.49, 5.64, 21.26], [-2.94, 1.75, 21.57], [-2.94, 5.98, 21.57], [-6.37, 3.86, 22.36], [-4.19, 3.86, 22.37], [-0.02, 0.0, 22.62], [-4.0, 0.0, 23.0], [-0.73, 3.86, 24.35], [-3.3, 3.86, 24.74], [-0.91, 0.0, 24.99], [-3.09, 0.0, 25.0], [-6.22, 2.12, 25.79], [-6.22, 5.61, 25.79], [-3.77, 1.78, 26.1], [-3.77, 5.94, 26.1], [-0.49, 2.08, 28.23], [-0.49, 5.64, 28.23], [-2.96, 1.79, 28.5], [-2.95, 5.35, 28.45], [-6.43, 3.85, 29.37], [-4.26, 3.66, 29.7], [-12.81, 0.02, 29.6], [-3.83, 7.44, 29.62], [-0.94, 3.56, 31.35], [-3.57, 4.21, 32.07], [-0.96, 7.52, 31.8], [-3.16, 0.46, 31.57], [-7.83, 1.96, 33.07], [-6.32, 4.84, 33.1], [-3.99, 2.18, 33.7], [-4.03, 6.53, 33.03], [-7.01, 2.11, 7.19], [-7.01, 5.63, 7.2], [-9.21, 1.76, 8.16], [-9.22, 5.95, 8.16], [-12.9, 3.87, 8.32], [-10.71, 3.86, 8.26], [-6.73, 0.01, 8.61], [-10.64, 0.0, 9.13], [-7.22, 3.86, 10.36], [-9.83, 3.86, 10.67], [-7.46, 7.72, 11.06], [-9.65, 7.72, 11.1], [-12.78, 2.12, 11.86], [-12.78, 5.61, 11.86], [-10.33, 1.78, 12.17], [-10.33, 5.94, 12.17], [-7.05, 2.08, 14.29], [-7.05, 5.64, 14.29], [-9.5, 1.75, 14.6], [-9.5, 5.98, 14.6], [-12.93, 3.86, 15.4], [-10.74, 3.86, 15.4], [-6.58, 0.0, 15.66], [-10.56, 0.0, 16.04], [-7.28, 3.86, 17.39], [-9.86, 3.86, 17.77], [-7.47, 0.0, 18.02], [-9.65, 0.0, 18.03], [-12.78, 2.12, 18.83], [-12.78, 5.61, 18.83], [-10.33, 1.78, 19.13], [-10.33, 5.94, 19.13], [-7.05, 2.08, 21.26], [-7.05, 5.64, 21.26], [-9.5, 1.75, 21.57], [-9.5, 5.98, 21.57], [-12.93, 3.86, 22.36], [-10.74, 3.86, 22.37], [-6.58, 0.0, 22.62], [-10.56, 0.0, 23.0], [-7.28, 3.86, 24.35], [-9.86, 3.86, 24.74], [-7.47, 0.0, 24.99], [-9.65, 0.0, 25.0], [-12.78, 2.12, 25.79], [-12.78, 5.61, 25.79], [-10.33, 1.78, 26.1], [-10.33, 5.94, 26.1], [-7.05, 2.08, 28.23], [-7.05, 5.64, 28.23], [-9.5, 2.23, 28.46], [-9.51, 5.59, 28.44], [-13.06, 3.86, 29.39], [-10.86, 3.88, 29.69], [-6.34, 0.02, 29.61], [-10.27, 0.05, 29.52], [-7.57, 3.84, 31.27], [-10.3, 4.72, 31.95], [-7.49, 7.48, 31.84], [-9.68, 7.31, 31.56], [-12.46, 1.47, 32.5], [-0.96, 5.3, 33.1], [-10.5, 2.66, 33.35], [-10.6, 6.23, 33.85], [-3.56, 4.48, 56.66], [-2.12, 0.46, 56.67], [-5.99, 7.64, 56.67], [-6.08, 2.9, 56.82], [-4.37, 2.02, 56.64], [-6.18, 4.83, 56.65], [-7.68, 1.84, 56.66], [-6.37, 5.11, 54.04], [-7.78, 1.56, 54.04], [-4.06, 2.05, 54.04], [-3.89, 6.77, 54.08], [-5.63, 7.56, 54.07], [-3.69, 4.87, 54.07], [-2.35, 0.18, 54.07], [-3.57, 4.54, 51.37], [-2.19, 0.41, 51.37], [-5.92, 7.61, 51.37], [-6.08, 2.91, 51.37], [-4.35, 2.11, 51.37], [-6.24, 4.81, 51.37], [-7.62, 1.78, 51.37], [-6.4, 5.13, 48.69], [-7.77, 1.54, 48.69], [-4.05, 2.06, 48.69], [-3.88, 6.77, 48.69], [-5.6, 7.57, 48.69], [-3.72, 4.86, 48.69], [-2.34, 0.17, 48.69], [-3.57, 4.54, 46.01], [-2.19, 0.41, 46.01], [-5.92, 7.61, 46.01], [-6.08, 2.91, 46.01], [-4.35, 2.11, 46.01], [-6.24, 4.81, 46.01], [-7.62, 1.78, 46.01], [-6.4, 5.13, 43.33], [-7.77, 1.54, 43.33], [-4.05, 2.06, 43.33], [-3.88, 6.77, 43.32], [-5.6, 7.57, 43.33], [-3.72, 4.86, 43.33], [-2.34, 0.17, 43.33], [-3.57, 4.54, 40.64], [-2.19, 0.41, 40.64], [-5.92, 7.61, 40.64], [-6.08, 2.91, 40.64], [-4.35, 2.11, 40.64], [-6.24, 4.81, 40.64], [-7.62, 1.78, 40.64], [-6.39, 5.16, 37.95], [-7.76, 1.57, 37.98], [-4.06, 2.06, 37.96], [-3.91, 6.79, 37.92], [-5.64, 7.6, 37.91], [-3.72, 4.88, 37.95], [-2.35, 0.17, 37.93], [-3.51, 4.65, 35.32], [-2.14, 0.4, 35.11], [-5.99, 7.61, 35.05], [-6.15, 3.02, 35.3], [-4.35, 2.22, 35.46], [-6.25, 4.92, 35.34], [-7.62, 1.86, 35.4], [-10.12, 0.62, 56.66], [-8.68, 4.32, 56.67], [-12.55, 3.77, 56.67], [-12.63, 6.76, 56.82], [-10.92, 5.88, 56.64], [-12.74, 0.96, 56.65], [-1.13, 5.7, 56.66], [-12.93, 1.24, 54.04], [-1.22, 5.43, 54.04], [-10.62, 5.92, 54.04], [-10.45, 2.91, 54.08], [-12.19, 3.7, 54.07], [-10.25, 1.0, 54.07], [-8.91, 4.04, 54.07], [-10.12, 0.68, 51.37], [-8.74, 4.27, 51.37], [-12.47, 3.75, 51.37], [-12.64, 6.77, 51.37], [-10.91, 5.97, 51.37], [-12.8, 0.95, 51.37], [-1.06, 5.64, 51.37], [-12.95, 1.27, 48.69], [-1.22, 5.4, 48.69], [-10.6, 5.92, 48.69], [-10.44, 2.9, 48.69], [-12.16, 3.71, 48.69], [-10.27, 1.0, 48.69], [-8.89, 4.03, 48.69], [-10.12, 0.68, 46.01], [-8.74, 4.27, 46.01], [-12.47, 3.75, 46.01], [-12.64, 6.77, 46.01], [-10.91, 5.97, 46.01], [-12.8, 0.95, 46.01], [-1.06, 5.64, 46.01], [-12.95, 1.27, 43.33], [-1.22, 5.4, 43.33], [-10.6, 5.92, 43.33], [-10.44, 2.9, 43.32], [-12.16, 3.71, 43.33], [-10.27, 1.0, 43.33], [-8.89, 4.03, 43.33], [-10.12, 0.68, 40.64], [-8.74, 4.27, 40.64], [-12.47, 3.75, 40.64], [-12.64, 6.77, 40.64], [-10.91, 5.97, 40.64], [-12.8, 0.95, 40.64], [-1.06, 5.64, 40.64], [-12.96, 1.25, 38.03], [-1.24, 5.43, 37.97], [-10.64, 5.91, 38.02], [-10.45, 2.91, 37.98], [-12.19, 3.71, 37.97], [-10.24, 1.01, 38.01], [-8.91, 4.05, 37.96], [-10.09, 0.75, 35.4], [-8.82, 4.3, 35.27], [-12.56, 3.53, 35.29], [-12.71, 6.72, 35.37], [-10.96, 5.8, 35.52], [-12.79, 0.84, 35.55], [-1.08, 5.56, 35.33]], "largest_force_eV_per_A": 0.044}, "notes_on_the_results": {"warnings": ["The interface has rearranged, moving an atom of Ag in Ag₃AsS₄ by 1.6 Å. The work includes that, and another search could end elsewhere."]}, "run_times": ["structure search with the learned potential PET-MAD and D3 (254 atoms): 356 s on 16 vCPUs (Intel Xeon).", "r²SCAN+rVV10 potentials and edges of a bulk crystal in our DFT code, 2 runs (14 to 16 atoms): 10 to 13 s each on 16 vCPUs (AMD EPYC).", "HSE06 band edges of a bulk crystal in our DFT code, 2 runs (14 to 16 atoms): 12 to 19 s each on 16 vCPUs (AMD EPYC, Intel Xeon).", "r²SCAN+rVV10 relaxation of a slab in our DFT code, 4 runs (126 to 254 atoms): 97 to 4,255 s each on 16 vCPUs (AMD EPYC, Intel Xeon).", "r²SCAN+rVV10 single point of a slab in our DFT code (254 atoms): 535 s on 60 vCPUs (AMD EPYC).", "r²SCAN+rVV10 single point of a slab in our DFT code, 2 runs (126 to 128 atoms): 95 to 109 s each on 16 vCPUs (AMD EPYC)."]}